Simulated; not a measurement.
{"material": "Ima2 Ca₂Al₂O₅(110) on C2/m As₂Te₃(100)", "family": "junctions of semiconductors and insulators", "design": {"substrate": "As2Te3", "film": "Ca2Al2O5", "fit": 1}, "method": "One abrupt interface between two stoichiometric slabs in vacuum, at 0 K, with the film strained to the substrate. Indices are on the axes of each space group's standard setting. Each crystal was relaxed beforehand in r²SCAN+rVV10 in VASP. The learned potential PET-MAD ranked its faces and endings, and with D3 chose the arrangement, and but for magnetic metals and some other magnets set the film's thinning and inner displacements and each slab's far face, which DFT holds as they are. r²SCAN+rVV10 in our DFT code (PAW, 480 eV, dipole correction) relaxed up to 6 Å on each side of the interface, and the same atoms of each slab alone, for up to three pairs of endings. The values are those of the pair with the highest work of separation less the cost of its two cuts, which is the potential's less what the bare slabs gain in DFT. Band edges are those of the unstrained bulk crystals in HSE06, plus any spin–orbit shift from r²SCAN in VASP, lined up by the atoms' potentials in each slab's middle, and followed to the interface along any field there.", "check_against_measurements": {"summary": "The valence offsets were compared with published measurements on 103 pairs, whatever face was measured, and the conduction offsets on 40, many of them derived from measured gaps. They were 0.91 and 0.93 eV off (root mean square). Half of the valence offsets were within 0.38 eV, but 19 missed by over 1 eV, and the worst by 3.9 eV. Sorted afterwards, those with a face that is said to be made neutral by a partly filled plane, or with a warning of a field, did no better than predicting no change, and those with a gap of over 6 eV were about 1.2 eV off. The work and the dipole are unchecked. About a fifth of the library was added after this comparison: most of its magnets, ordered alloys and semimetals, every crystal of over 24 atoms, and those with Pr, Nd or a noble gas.", "properties": {"valence offset": {"bar": "missed, with a mean error in a change of 0.92 eV, against a bar of 0.35 and 1.76 for predicting no change", "least_change_taken_as_resolved": "0.95 eV"}, "conduction offset": {"bar": "missed, with a mean error in a change of 0.70 eV, against a bar of 0.35 and 1.42 for predicting no change", "least_change_taken_as_resolved": "0.95 eV"}}}, "known_limit": "Our DFT code often warns that a k-mesh, which is shifted off Γ, lacks the crystal's symmetry. For 107 bulk crystals with that warning, the HSE06 gaps were within 0.1 eV of VASP's. Its effect on the slabs is untested.", "warnings": ["Spin–orbit coupling may close or invert As₂Te₃'s gap, which these edges don't allow for, so they may be out by a few tenths of an eV.", "Nothing tests how far the two crystals would react in time, or whether this interface could be grown. Other faces, endings or oxygen contents can give very different values."], "caution": "Some of these results are doubtful; see the notes after them.", "substrate": {"formula": "As2Te3", "space_group": "C2/m", "lattice_lengths_A": [14.653, 4.022, 10.022], "face": "(100)", "cells_in_the_ending": 1, "outer_planes_before_relaxing": "Te, AsTe at 1.3 Å, AsTe at 2.6 Å", "on_the_relaxed_bare_face": "each element's outermost atom lies at a depth of 0.0 Å for Te and 1.2 Å for As", "hse06_gap_eV": 0.67, "r2scan_rvv10_gap_without_spin_orbit_coupling_eV": 0.57, "spin_orbit_coupling_included": true, "bare_ionisation_energy_eV": 4.88, "bare_electron_affinity_eV": 4.22}, "film": {"formula": "Ca2Al2O5", "space_group": "Ima2", "lattice_lengths_A": [14.377, 5.391, 5.214], "face": "(110)", "cells_in_the_ending": 2, "outer_planes_before_relaxing": "Al, Ca₂O₂ at 0.4 Å, O₆ at 1.4 Å, Ca₂Al₂ at 1.7 Å", "on_the_relaxed_bare_face": "each element's outermost atom lies at a depth of 0.0 Å for O, 0.2 Å for Ca and 0.5 Å for Al", "note": "The lattice lengths are the unstrained crystal's, and the bare levels the strained film's.", "hse06_gap_eV": 5.29, "r2scan_rvv10_gap_without_spin_orbit_coupling_eV": 4.25, "spin_orbit_coupling_included": false, "bare_ionisation_energy_eV": 4.97, "bare_electron_affinity_eV": -0.32}, "fit": "2 cells of Ca₂Al₂O₅(110) on 2 of As₂Te₃(100), with [1-1-1] along [010], in 80.6 Å² and 224 atoms; the film is strained by +4.1% and −3.3% in the plane and +0.5% along its normal", "values": {"valence_offset_eV": 0.03, "conduction_offset_eV": 4.65, "work_of_separation_J_per_m2": 0.32, "shortest_distance_across_A": 2.75, "interface_dipole_eV": 0.11, "alignment": "between types I and II, as the two valence edges are nearly level"}, "standard_errors": {"valence_offset_eV": 0.2, "conduction_offset_eV": 0.2, "interface_dipole_eV": 0.2}, "definitions": {"valence_offset_eV": "The film's valence edge less the substrate's.", "conduction_offset_eV": "The film's conduction edge less the substrate's.", "work_of_separation_J_per_m2": "The energy to part the interface into two relaxed slabs, with the film still strained.", "shortest_distance_across_A": "The shortest distance between an atom of the substrate and one of the film.", "interface_dipole_eV": "How far joining raises the film's levels against the substrate's, from where a common vacuum level puts them.", "standard_errors": "Rough allowances for tied endings, a field in a slab, charge in r²SCAN's bands or a semimetal's gap on the k-mesh. They aren't statistical, and leave out the method's own error."}, "search": ["the learned potential PET-MAD, with D3's dispersion, relaxed 32 placings, and has a work of separation of 0.49 J/m² for this one", "As₂Te₃ ends, before relaxing and in one cell of its face, in Te, AsTe at 1.3 Å, AsTe at 2.6 Å", "Ca₂Al₂O₅(110) is made neutral by a partly filled outer plane, and ends, before relaxing and in 2 cells of its face, in Al, Ca₂O₂ at 0.4 Å, O₆ at 1.4 Å, Ca₂Al₂ at 1.7 Å"], "other_endings": [], "bonding": "shortest distance across 2.75 Å (Al–Te, the film's atom first); contacts within 1.17 times their covalent radii and 0.7 Å of both atoms' shortest: Al–Te 1.2 per nm² at 2.75 Å, Ca–Te 2.5 per nm² at 3.28–3.44 Å", "structure": {"cell_A": [[-8.043, 0.0, 0.0], [-4.022, -10.022, 0.0], [0.0, 0.0, 64.0]], "symbols": "Te As Te As Te Te As Te As Te Te As Te As Te Te As Te As Te Te As Te As Te Te As Te As Te Te As Te As Te Te As Te As Te Te As Te As Te Te As Te As Te Te As Te As Te Te As Te As Te Te As Te As Te Te As Te As Te Te As Te As Te Te As Te As Te Al Ca Ca O O O O O O O O Al Al Ca Ca O O Al Al O O Ca Ca Al Al O O O O O O O O Ca Ca Al Al Ca Ca O O O O O O O O Al Al Ca Ca O O Al Al O O Ca Ca Al Al O O O O O O O O Ca Ca Al Al Ca Ca O O O O O O O O Al Al Ca Ca O O Al Al O O Ca Ca Al Al O O O O O O O O Ca Ca Al Al Ca Ca O O O O O O O O Al Al Ca Ca O O Al Al O O Ca Ca Al Al O O O O O O O O Ca Ca Al", "substrate_atoms": 80, "positions_from_the_learned_potential_A": [[-6.03, -4.89, 6.94], [-8.04, -3.52, 8.14], [-4.03, -8.19, 8.36], [-6.04, -6.54, 9.48], [-6.04, -1.24, 9.79], [-4.02, -4.66, 10.51], [-8.05, -9.42, 10.82], [-6.04, -7.76, 11.94], [-6.03, -2.47, 12.11], [-8.04, -1.06, 13.32], [-4.02, -5.41, 14.31], [-6.03, -4.0, 15.52], [-6.03, -8.72, 15.7], [-4.02, -7.07, 16.81], [-4.02, -1.84, 17.07], [-6.03, -5.22, 17.86], [-6.03, -10.01, 18.13], [-4.02, -8.36, 19.24], [-4.02, -3.06, 19.42], [-6.03, -1.66, 20.62], [-6.03, -6.0, 21.62], [-8.04, -4.59, 22.82], [-4.02, -9.32, 23.0], [-6.03, -7.67, 24.11], [-6.03, -2.43, 24.38], [-4.02, -5.81, 25.17], [-8.04, -0.58, 25.44], [-6.03, -8.95, 26.54], [-6.03, -3.65, 26.72], [-8.04, -2.25, 27.93], [-4.02, -6.59, 28.92], [-6.05, -5.19, 30.1], [-6.03, -9.87, 30.27], [-4.01, -8.21, 31.46], [-4.04, -2.97, 31.54], [-6.04, -6.36, 32.5], [-6.04, -1.18, 32.8], [-4.03, -9.53, 33.91], [-4.11, -4.43, 33.7], [-5.96, -3.02, 35.13], [-2.01, -4.89, 6.94], [-4.02, -3.52, 8.14], [-8.05, -8.19, 8.36], [-10.06, -6.54, 9.48], [-2.02, -1.24, 9.79], [-8.05, -4.66, 10.51], [-4.03, -9.42, 10.82], [-10.06, -7.76, 11.94], [-2.01, -2.47, 12.11], [-4.02, -1.06, 13.32], [-8.04, -5.41, 14.31], [-2.01, -4.0, 15.52], [-10.05, -8.72, 15.7], [-8.04, -7.07, 16.81], [-8.04, -1.84, 17.07], [-10.05, -5.22, 17.86], [-10.05, -10.01, 18.13], [-8.04, -8.36, 19.24], [-8.04, -3.06, 19.42], [-2.01, -1.66, 20.62], [-10.05, -6.0, 21.62], [-4.02, -4.59, 22.82], [-8.04, -9.32, 23.0], [-10.05, -7.67, 24.11], [-2.01, -2.43, 24.38], [-8.04, -5.81, 25.17], [-4.02, -0.58, 25.44], [-10.05, -8.95, 26.54], [-2.01, -3.65, 26.72], [-4.02, -2.25, 27.93], [-8.04, -6.59, 28.92], [-10.03, -5.18, 30.11], [-10.07, -9.87, 30.33], [-8.09, -8.32, 31.45], [-8.04, -3.03, 31.67], [-10.05, -6.4, 32.47], [-2.02, -1.11, 32.63], [-8.06, -9.54, 33.9], [-8.08, -4.28, 34.02], [-2.11, -2.87, 35.04], [-4.07, -6.33, 56.46], [-3.25, -2.98, 56.8], [-5.93, -9.15, 56.66], [-5.64, -6.11, 57.06], [-3.49, -0.71, 56.89], [-3.76, -7.8, 55.66], [-1.54, -2.93, 55.62], [-2.88, -5.23, 56.02], [-0.61, -0.36, 55.56], [-8.2, -5.22, 55.56], [-10.0, -9.77, 55.46], [-6.68, -5.96, 55.61], [-4.55, -0.69, 55.52], [-7.46, -2.28, 55.35], [-9.4, -7.43, 55.19], [-5.02, -2.44, 55.27], [-7.06, -7.68, 55.23], [-11.57, -9.4, 54.55], [-9.58, -4.43, 54.62], [-5.63, -5.19, 54.34], [-3.6, -0.14, 54.07], [-3.9, -6.52, 53.61], [-1.79, -1.5, 53.88], [-4.88, -3.57, 53.88], [-6.87, -8.57, 53.7], [-3.19, -3.83, 53.58], [-5.16, -8.65, 53.4], [-7.45, -0.91, 53.33], [-9.6, -5.92, 53.41], [-8.46, -3.45, 53.33], [-10.53, -8.39, 53.29], [-5.82, -2.97, 52.52], [-7.86, -7.84, 52.48], [-7.31, -5.31, 52.51], [-5.31, -0.32, 52.48], [-9.66, -7.28, 52.01], [-7.63, -2.3, 52.06], [-1.98, -4.28, 51.66], [-4.0, -9.37, 51.59], [-3.37, -6.49, 51.52], [-1.42, -1.54, 51.61], [-9.86, -8.64, 50.72], [-7.85, -3.63, 50.72], [-8.84, -6.15, 50.7], [-6.83, -1.14, 50.7], [-6.13, -5.6, 50.49], [-4.12, -0.58, 50.49], [-4.64, -6.48, 50.38], [-2.63, -1.47, 50.38], [-5.5, -3.14, 50.16], [-7.51, -8.15, 50.16], [-3.18, -3.15, 50.05], [-5.2, -8.16, 50.05], [-5.76, -0.09, 49.5], [-7.77, -5.1, 49.5], [-3.82, -5.78, 48.96], [-1.81, -0.77, 48.96], [-10.03, -7.16, 48.85], [-8.02, -2.15, 48.85], [-3.03, -4.2, 48.62], [-5.04, -9.21, 48.62], [-9.36, -4.43, 48.51], [-11.37, -9.45, 48.51], [-5.69, -1.56, 48.3], [-7.7, -6.57, 48.3], [-6.69, -4.06, 48.27], [-8.7, -9.07, 48.27], [-4.02, -3.5, 47.36], [-6.03, -8.51, 47.36], [-5.55, -5.98, 47.39], [-3.54, -0.97, 47.39], [-7.9, -7.91, 46.96], [-5.89, -2.9, 46.96], [-8.26, -4.92, 46.55], [-10.27, -9.93, 46.55], [-9.73, -7.16, 46.55], [-7.72, -2.15, 46.55], [-8.13, -9.26, 45.65], [-6.12, -4.25, 45.65], [-7.11, -6.77, 45.63], [-5.09, -1.76, 45.63], [-4.39, -6.21, 45.42], [-2.38, -1.2, 45.42], [-2.91, -7.1, 45.31], [-0.9, -2.09, 45.31], [-3.77, -3.76, 45.08], [-5.78, -8.77, 45.08], [-9.49, -3.76, 44.97], [-11.5, -8.77, 44.97], [-4.02, -0.71, 44.43], [-6.04, -5.72, 44.43], [-10.12, -6.4, 43.89], [-8.11, -1.39, 43.89], [-8.3, -7.78, 43.77], [-6.29, -2.76, 43.77], [-9.34, -4.82, 43.54], [-11.35, -9.83, 43.54], [-7.62, -5.05, 43.43], [-5.61, -0.04, 43.43], [-3.96, -2.17, 43.23], [-5.97, -7.18, 43.23], [-4.95, -4.68, 43.19], [-6.96, -9.69, 43.19], [-2.3, -4.09, 42.37], [-4.27, -9.1, 42.3], [-3.79, -6.62, 42.27], [-1.8, -1.55, 42.31], [-6.16, -8.51, 41.85], [-4.15, -3.51, 41.88], [-6.48, -5.52, 41.44], [-4.48, -0.53, 41.43], [-7.93, -7.75, 41.5], [-5.94, -2.82, 41.42], [-6.4, -9.86, 40.6], [-4.28, -4.86, 40.55], [-5.32, -7.36, 40.6], [-3.29, -2.41, 40.61], [-10.5, -6.74, 40.43], [-8.59, -1.81, 40.51], [-9.06, -7.7, 40.18], [-7.17, -2.72, 40.15], [-1.92, -4.4, 40.22], [-3.93, -9.42, 40.04], [-7.7, -4.42, 39.8], [-9.62, -9.36, 39.78], [-2.2, -1.33, 39.35], [-4.22, -6.3, 39.31], [-8.24, -7.1, 38.7], [-6.38, -1.95, 38.74], [-6.22, -8.35, 38.55], [-4.44, -3.34, 38.71], [-7.42, -5.5, 38.39], [-5.38, -0.46, 38.38], [-5.72, -5.69, 38.38], [-3.77, -1.04, 38.41], [-1.85, -2.88, 38.36], [-4.02, -7.8, 38.37], [-2.99, -5.28, 38.05], [-1.17, -0.26, 38.31], [-8.33, -4.96, 36.98], [-10.16, -9.8, 36.99], [-10.26, -7.57, 37.31], [-7.9, -1.25, 37.06], [-1.81, -4.24, 37.34]], "relaxed_positions_A": [[-6.03, -4.89, 6.94], [-8.04, -3.52, 8.14], [-4.03, -8.19, 8.36], [-6.04, -6.54, 9.48], [-6.04, -1.24, 9.79], [-4.02, -4.66, 10.51], [-8.05, -9.42, 10.82], [-6.04, -7.76, 11.94], [-6.03, -2.47, 12.11], [-8.04, -1.06, 13.32], [-4.02, -5.41, 14.31], [-6.03, -4.0, 15.52], [-6.03, -8.72, 15.7], [-4.02, -7.07, 16.81], [-4.02, -1.84, 17.07], [-6.03, -5.22, 17.86], [-6.03, -10.01, 18.13], [-4.02, -8.36, 19.24], [-4.02, -3.06, 19.42], [-6.03, -1.66, 20.62], [-6.03, -6.0, 21.62], [-8.04, -4.59, 22.82], [-4.02, -9.32, 23.0], [-6.03, -7.67, 24.11], [-6.03, -2.43, 24.38], [-4.02, -5.81, 25.17], [-8.04, -0.58, 25.44], [-6.03, -8.95, 26.54], [-6.03, -3.65, 26.72], [-8.04, -2.25, 27.93], [-4.02, -6.59, 28.92], [-6.05, -5.2, 30.13], [-6.04, -9.88, 30.23], [-4.01, -8.25, 31.39], [-4.06, -3.01, 31.54], [-6.05, -6.41, 32.47], [-6.05, -1.19, 32.77], [-4.04, -9.58, 33.84], [-4.1, -4.36, 33.77], [-5.98, -2.9, 35.11], [-2.01, -4.89, 6.94], [-4.02, -3.52, 8.14], [-8.05, -8.19, 8.36], [-10.06, -6.54, 9.48], [-2.02, -1.24, 9.79], [-8.05, -4.66, 10.51], [-4.03, -9.42, 10.82], [-10.06, -7.76, 11.94], [-2.01, -2.47, 12.11], [-4.02, -1.06, 13.32], [-8.04, -5.41, 14.31], [-2.01, -4.0, 15.52], [-10.05, -8.72, 15.7], [-8.04, -7.07, 16.81], [-8.04, -1.84, 17.07], [-10.05, -5.22, 17.86], [-10.05, -10.01, 18.13], [-8.04, -8.36, 19.24], [-8.04, -3.06, 19.42], [-2.01, -1.66, 20.62], [-10.05, -6.0, 21.62], [-4.02, -4.59, 22.82], [-8.04, -9.32, 23.0], [-10.05, -7.67, 24.11], [-2.01, -2.43, 24.38], [-8.04, -5.81, 25.17], [-4.02, -0.58, 25.44], [-10.05, -8.95, 26.54], [-2.01, -3.65, 26.72], [-4.02, -2.25, 27.93], [-8.04, -6.59, 28.92], [-10.05, -5.19, 30.14], [-10.07, -9.9, 30.28], [-8.09, -8.32, 31.41], [-8.05, -3.06, 31.68], [-10.06, -6.46, 32.46], [-2.02, -1.15, 32.59], [-8.08, -9.57, 33.86], [-8.07, -4.25, 34.05], [-2.14, -2.84, 35.05], [-4.07, -6.31, 56.47], [-3.24, -2.96, 56.81], [-5.93, -9.13, 56.68], [-5.64, -6.09, 57.07], [-3.49, -0.69, 56.9], [-3.76, -7.78, 55.67], [-1.54, -2.91, 55.64], [-2.87, -5.21, 56.04], [-0.6, -0.33, 55.58], [-8.19, -5.19, 55.57], [-10.0, -9.75, 55.48], [-6.67, -5.94, 55.63], [-4.55, -0.67, 55.53], [-7.45, -2.26, 55.36], [-9.39, -7.4, 55.21], [-5.02, -2.42, 55.29], [-7.05, -7.66, 55.25], [-11.56, -9.38, 54.56], [-9.58, -4.4, 54.63], [-5.63, -5.17, 54.35], [-3.59, -0.12, 54.08], [-3.89, -6.5, 53.62], [-1.79, -1.48, 53.89], [-4.88, -3.54, 53.9], [-6.86, -8.55, 53.71], [-3.18, -3.81, 53.6], [-5.16, -8.62, 53.41], [-7.45, -0.89, 53.34], [-9.59, -5.9, 53.42], [-8.45, -3.43, 53.34], [-10.52, -8.37, 53.3], [-5.81, -2.95, 52.53], [-7.86, -7.82, 52.49], [-7.31, -5.29, 52.52], [-5.31, -0.3, 52.49], [-9.65, -7.26, 52.03], [-7.63, -2.28, 52.07], [-1.98, -4.26, 51.67], [-3.99, -9.35, 51.61], [-3.36, -6.47, 51.54], [-1.41, -1.52, 51.63], [-9.86, -8.62, 50.74], [-7.85, -3.61, 50.74], [-8.84, -6.13, 50.72], [-6.83, -1.12, 50.72], [-6.12, -5.57, 50.51], [-4.11, -0.56, 50.51], [-4.64, -6.46, 50.4], [-2.63, -1.45, 50.4], [-5.5, -3.12, 50.17], [-7.51, -8.13, 50.17], [-3.18, -3.12, 50.06], [-5.19, -8.14, 50.06], [-5.76, -0.07, 49.52], [-7.77, -5.08, 49.52], [-3.81, -5.76, 48.98], [-1.8, -0.75, 48.98], [-10.03, -7.14, 48.86], [-8.02, -2.13, 48.86], [-3.03, -4.18, 48.63], [-5.04, -9.19, 48.63], [-9.35, -4.41, 48.52], [-11.36, -9.42, 48.52], [-5.69, -1.53, 48.31], [-7.7, -6.55, 48.31], [-6.68, -4.04, 48.28], [-8.69, -9.05, 48.28], [-4.01, -3.48, 47.38], [-6.02, -8.49, 47.38], [-5.55, -5.96, 47.41], [-3.54, -0.95, 47.41], [-7.9, -7.89, 46.97], [-5.89, -2.88, 46.97], [-8.25, -4.9, 46.57], [-10.27, -9.91, 46.57], [-9.73, -7.14, 46.56], [-7.72, -2.13, 46.56], [-8.12, -9.24, 45.66], [-6.11, -4.22, 45.66], [-7.1, -6.75, 45.64], [-5.09, -1.73, 45.64], [-4.39, -6.19, 45.44], [-2.38, -1.18, 45.44], [-2.91, -7.08, 45.32], [-0.89, -2.07, 45.32], [-3.76, -3.74, 45.1], [-5.78, -8.75, 45.1], [-9.49, -3.74, 44.99], [-11.5, -8.75, 44.99], [-4.02, -0.68, 44.45], [-6.03, -5.7, 44.45], [-10.12, -6.38, 43.9], [-8.11, -1.37, 43.9], [-8.29, -7.75, 43.79], [-6.28, -2.74, 43.79], [-9.34, -4.79, 43.56], [-11.35, -9.81, 43.56], [-7.62, -5.03, 43.45], [-5.61, -0.02, 43.45], [-3.95, -2.15, 43.24], [-5.96, -7.16, 43.24], [-4.95, -4.66, 43.21], [-6.96, -9.67, 43.21], [-2.3, -4.08, 42.37], [-4.27, -9.09, 42.31], [-3.78, -6.61, 42.32], [-1.79, -1.53, 42.35], [-6.16, -8.49, 41.88], [-4.13, -3.5, 41.91], [-6.49, -5.51, 41.49], [-4.49, -0.51, 41.46], [-7.93, -7.72, 41.49], [-5.92, -2.8, 41.41], [-6.41, -9.84, 40.6], [-4.27, -4.85, 40.57], [-5.31, -7.34, 40.61], [-3.26, -2.4, 40.59], [-10.51, -6.75, 40.4], [-8.59, -1.78, 40.51], [-9.05, -7.67, 40.17], [-7.17, -2.7, 40.17], [-1.92, -4.39, 40.25], [-3.92, -9.39, 40.07], [-7.69, -4.4, 39.8], [-9.6, -9.33, 39.72], [-2.21, -1.31, 39.37], [-4.22, -6.3, 39.36], [-8.23, -7.04, 38.69], [-6.38, -1.96, 38.74], [-6.23, -8.33, 38.62], [-4.45, -3.35, 38.77], [-7.38, -5.47, 38.39], [-5.37, -0.47, 38.36], [-5.68, -5.62, 38.37], [-3.78, -1.07, 38.37], [-1.75, -2.83, 38.31], [-4.05, -7.78, 38.37], [-2.94, -5.26, 38.05], [-1.19, -0.22, 38.33], [-8.25, -4.88, 36.95], [-10.2, -9.84, 36.97], [-10.27, -7.6, 37.4], [-7.96, -1.32, 37.19], [-1.74, -4.24, 37.38]], "largest_force_eV_per_A": 0.029}, "notes_on_the_results": {"warnings": ["The slab of Ca₂Al₂O₅ carries a field, by which its levels are put 0.17 eV higher at the interface than in its middle. The values are less sure for that.", "Ca₂Al₂O₅'s bare levels, and so the dipole, are those of its partly filled plane, and may be far from a real surface's. So may the line-up, where the crystals hardly bond.", "In r²SCAN's narrower gaps the two crystals' bands overlap, so charge that passes between them may make the offsets too small."]}, "run_times": ["structure search with the learned potential PET-MAD and D3 (224 atoms): 996 s on 16 vCPUs (AMD EPYC).", "r²SCAN+rVV10 potentials and edges of a bulk crystal in our DFT code, 2 runs (10 to 18 atoms): 6 to 8 s each on 16 vCPUs (AMD EPYC).", "HSE06 band edges of a bulk crystal in our DFT code, 2 runs (10 to 18 atoms): 14 to 19 s each on 16 vCPUs (AMD EPYC).", "r²SCAN+rVV10 relaxation of a slab in our DFT code, 3 runs (80 to 224 atoms): 179 to 1,432 s each on 16 vCPUs (Intel Xeon).", "r²SCAN+rVV10 single point of a slab in our DFT code, 3 runs (80 to 224 atoms): 84 to 846 s each on 16 vCPUs (Intel Xeon)."]}